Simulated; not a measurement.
{"material": "Fm-3m VN(100) on C2/m Sc₂Si₂O₇(010)", "family": "metals on semiconductors and insulators", "design": {"substrate": "Sc2Si2O7", "film": "VN", "fit": 1}, "method": "One abrupt interface between two stoichiometric slabs in vacuum, at 0 K, with the film strained to the substrate. Indices are on the axes of each space group's standard setting. Each crystal was relaxed beforehand in r²SCAN+rVV10 in VASP. The learned potential PET-MAD ranked its faces and endings, and with D3 chose the arrangement, and but for magnetic metals and some other magnets set the film's thinning and inner displacements and each slab's far face, which DFT holds as they are. r²SCAN+rVV10 in our DFT code (PAW, 480 eV, dipole correction) relaxed up to 6 Å on each side of the interface, and the same atoms of each slab alone, for up to three pairs of endings. The values are those of the pair with the highest work of separation less the cost of its two cuts, which is the potential's less what the bare slabs gain in DFT. Band edges are those of the unstrained bulk crystals in HSE06, plus any spin–orbit shift from r²SCAN in VASP, lined up by the atoms' potentials in each slab's middle, and followed to the interface along any field there.", "check_against_measurements": {"summary": "The barriers were compared with published measurements on 249 pairs, whatever face was measured and with a pair's two barriers related by its measured gap, and were 0.45 eV off for electrons and 0.53 for holes (root mean square), with the largest misses on wide gaps. Their differences between two substrates under one metal beat predicting none, though for electrons only narrowly without the gaps of over 5 eV, but those between two metals on one substrate didn't: they were 0.44 eV off against 0.38, though 70% of those measured at 0.2 eV or more had the right sign. The works were compared with those of 62 pairs, mostly from liquid drops on ceramics or glass and then raised by 28% (the median by which the solid metals' calculated surface energies exceed their liquids' measured surface tensions), and were 0.76 J/m² too high on average, most of all on nitrides, SiC and diamond, and their differences were worse than predicting none (1.04 against 0.54 J/m²). The dipole is unchecked. Where two metals' barriers were calculated to differ by 0.65 eV or more, the measured difference was typically a third of that, so a ranking of metals is the calculation's, and may not hold in real contacts. The 25 electron barriers that were calculated at 0.6 eV or less, with 1.5 eV or more for holes, were 0.5 eV too low on average. About a fifth of the library was added after this comparison: most of its magnets, ordered alloys and semimetals, every crystal of over 24 atoms, and those with Pr, Nd or a noble gas. Eleven electron barriers with those metals, seven of them Cr's, were then 0.77 eV off, or 0.43 without Cr on BN, which was 2.2 eV too low. Three more were stopped unfinished.", "properties": {"electron barrier": {"bar": "missed, with an error in a change of substrate of 0.63 eV, against a bar of 0.40 and 1.31 for predicting no change", "least_change_taken_as_resolved": "0.65 eV"}, "hole barrier": {"bar": "missed, with an error in a change of substrate of 0.80 eV, against a bar of 0.40 and 1.71 for predicting no change", "least_change_taken_as_resolved": "0.8 eV"}}, "failed": {"a barrier's change between two metals on one substrate": "an error of 0.44 eV, against a bar of 0.40 and 0.38 for predicting no change", "work of separation": "an error in a change of 1.04 J/m², against a bar of 0.45 and 0.54 for predicting no change"}}, "known_limit": "Against measurements of liquid metals on crystals with a gap, this method's works of separation did worse than predicting no change. They are those of ideal, clean faces, and can be many times the measured ones, above all on diamond, SiC and nitrides.", "warnings": ["VN is taken to have no magnetic order, and so has no spin here, whether or not r²SCAN would give it a moment.", "Nothing tests how far the two crystals would react in time, or whether this interface could be grown. Other faces, endings or oxygen contents can give very different values."], "substrate": {"formula": "Sc2Si2O7", "space_group": "C2/m", "lattice_lengths_A": [6.513, 8.496, 4.681], "face": "(010)", "cells_in_the_ending": 1, "outer_planes_before_relaxing": "ScO₂, Si₂O₃ at 1.6 Å, ScO₂ at 3.1 Å", "on_the_relaxed_bare_face": "each element's outermost atom lies at a depth of 0.0 Å for O, 0.1 Å for Sc and 1.3 Å for Si", "hse06_gap_eV": 6.39, "r2scan_rvv10_gap_without_spin_orbit_coupling_eV": 4.94, "spin_orbit_coupling_included": false, "bare_ionisation_energy_eV": 7.29, "bare_electron_affinity_eV": 0.9}, "film": {"formula": "VN", "space_group": "Fm-3m", "lattice_lengths_A": [4.099, 4.099, 4.099], "face": "(100)", "cells_in_the_ending": 1, "outer_planes_before_relaxing": "VN, VN at 2.0 Å", "on_the_relaxed_bare_face": "each element's outermost atom lies at a depth of 0.0 Å for N and 0.3 Å for V", "note": "The lattice lengths are the unstrained crystal's, and the bare levels the strained film's.", "bare_work_function_eV": 3.63}, "fit": "7 cells of VN(100) on 2 of Sc₂Si₂O₇(010), with [01-3] along [100], in 59.5 Å² and 194 atoms; the film is strained by +4.8% and −3.5% in the plane and −0.1% along its normal", "values": {"electron_barrier_eV": 2.39, "hole_barrier_eV": 4.0, "work_of_separation_J_per_m2": 1.16, "shortest_distance_across_A": 2.07, "interface_dipole_eV": 0.35}, "standard_errors": {}, "definitions": {"electron_barrier_eV": "The substrate's conduction edge less the Fermi level.", "hole_barrier_eV": "The Fermi level less the substrate's valence edge.", "work_of_separation_J_per_m2": "The energy to part the interface into two relaxed slabs, with the film still strained.", "shortest_distance_across_A": "The shortest distance between an atom of the substrate and one of the film.", "interface_dipole_eV": "How far joining raises the film's levels against the substrate's, from where a common vacuum level puts them."}, "search": ["the learned potential PET-MAD, with D3's dispersion, relaxed 32 placings, and has a work of separation of 1.26 J/m² for this one", "Sc₂Si₂O₇ ends, before relaxing and in one cell of its face, in ScO₂, Si₂O₃ at 1.6 Å, ScO₂ at 3.1 Å", "VN ends, before relaxing and in one cell of its face, in VN, VN at 2.0 Å"], "other_endings": [], "bonding": "shortest distance across 2.07 Å (V–O, the film's atom first); contacts within 1.17 times their covalent radii and 0.7 Å of both atoms' shortest: V–O 5.0 per nm² at 2.07–2.46 Å, N–Sc 3.4 per nm² at 2.17–2.18 Å, V–Sc 3.4 per nm² at 2.81–2.87 Å", "structure": {"cell_A": [[-1.433, 6.353, 0.0], [-9.362, 0.0, 0.0], [0.0, 0.0, 46.08]], "symbols": "Sc O O Si Si O O O O O Sc Sc O O Si Si O O O O O Sc Sc O O Si Si O O O O O Sc Sc O O Si Si O O O O O Sc Sc O O Si Si O O O O O Sc Sc O O Si Si O O O O O Sc Sc O O Si Si O O O O O Sc Sc O O Si Si O O O O O Sc Sc O O Si Si O O O O O Sc Sc O O Si Si O O O O O Sc V N V N V N V N V N V N V N V N V N V N V N V N V N V N V N V N V N V N V N V N V N V N V N V N V N V N V N V N V N V N V N V N V N V N V N V N V N V N V N V N V N V N", "substrate_atoms": 110, "positions_from_the_learned_potential_A": [[-5.4, 3.18, 6.98], [-3.97, 1.76, 6.9], [-2.15, 4.6, 6.9], [-2.99, 4.95, 8.23], [-3.12, 1.4, 8.23], [-3.77, 6.35, 8.09], [-4.28, 3.93, 8.43], [-1.84, 2.42, 8.43], [-2.09, 4.91, 9.6], [-4.03, 1.44, 9.6], [-5.4, 3.18, 10.01], [-4.68, 0.0, 10.94], [-4.75, 4.68, 11.26], [-1.37, 1.67, 11.26], [-2.31, 1.75, 12.58], [-3.81, 4.6, 12.58], [-3.06, 3.18, 12.58], [-3.53, 0.67, 12.58], [-2.59, 5.68, 12.58], [-1.38, 1.67, 13.92], [-4.74, 4.68, 13.92], [-4.68, 0.0, 14.2], [-5.4, 3.18, 15.21], [-4.02, 1.5, 15.49], [-2.1, 4.85, 15.49], [-3.02, 4.93, 16.83], [-3.09, 1.42, 16.83], [-2.34, 0.0, 16.83], [-4.24, 3.85, 16.83], [-1.87, 2.5, 16.83], [-2.1, 4.85, 18.17], [-4.02, 1.5, 18.17], [-5.4, 3.18, 18.45], [-4.68, 0.0, 19.46], [-4.74, 4.68, 19.74], [-1.38, 1.67, 19.74], [-2.31, 1.75, 21.08], [-3.81, 4.6, 21.08], [-3.06, 3.18, 21.08], [-3.53, 0.67, 21.08], [-2.59, 5.68, 21.08], [-1.38, 1.65, 22.41], [-4.73, 4.7, 22.41], [-4.67, 0.04, 22.7], [-5.25, 3.2, 23.67], [-3.9, 1.56, 23.96], [-2.18, 4.81, 24.01], [-2.94, 4.96, 25.47], [-3.15, 1.39, 25.43], [-2.31, 0.01, 25.5], [-4.22, 3.9, 25.52], [-1.89, 2.47, 25.49], [-1.79, 4.94, 26.64], [-4.32, 1.39, 26.55], [-5.6, 2.98, 26.72], [-0.72, 3.18, 6.98], [-8.65, 1.76, 6.9], [-6.83, 4.6, 6.9], [-7.67, 4.95, 8.23], [-7.8, 1.4, 8.23], [-8.45, 6.35, 8.09], [-8.96, 3.93, 8.43], [-6.52, 2.42, 8.43], [-6.77, 4.91, 9.6], [-8.71, 1.44, 9.6], [-0.72, 3.18, 10.01], [-0.0, 0.0, 10.94], [-9.43, 4.68, 11.26], [-6.05, 1.67, 11.26], [-6.99, 1.75, 12.58], [-8.49, 4.6, 12.58], [-7.74, 3.18, 12.58], [-8.21, 0.67, 12.58], [-7.27, 5.68, 12.58], [-6.06, 1.67, 13.92], [-9.42, 4.68, 13.92], [-0.0, 0.0, 14.2], [-0.72, 3.18, 15.21], [-8.7, 1.5, 15.49], [-6.78, 4.85, 15.49], [-7.7, 4.93, 16.83], [-7.77, 1.42, 16.83], [-8.45, 6.35, 16.83], [-8.92, 3.85, 16.83], [-6.55, 2.5, 16.83], [-6.78, 4.85, 18.17], [-8.7, 1.5, 18.17], [-0.72, 3.18, 18.45], [-0.0, 0.0, 19.46], [-9.42, 4.68, 19.74], [-6.06, 1.67, 19.74], [-6.99, 1.75, 21.08], [-8.49, 4.6, 21.08], [-7.74, 3.18, 21.08], [-8.21, 0.67, 21.08], [-7.27, 5.68, 21.08], [-6.03, 1.71, 22.41], [-9.45, 4.65, 22.41], [-1.45, 6.31, 22.7], [-0.85, 3.16, 23.66], [-8.85, 1.37, 24.11], [-6.62, 4.99, 24.13], [-7.7, 4.95, 25.33], [-7.78, 1.4, 25.32], [-8.45, 6.35, 25.45], [-8.92, 3.9, 25.03], [-6.56, 2.46, 25.04], [-7.14, 4.5, 26.79], [-8.37, 1.81, 26.78], [-9.85, 3.34, 26.71], [-0.46, 0.78, 38.95], [-8.01, 1.69, 39.18], [-10.17, 5.31, 37.14], [-0.45, 0.78, 37.04], [-0.46, 0.78, 35.02], [-10.17, 5.32, 35.02], [-10.32, 5.56, 33.11], [-0.59, 0.9, 32.95], [-0.42, 0.84, 30.81], [-10.33, 5.42, 30.96], [-10.44, 5.55, 28.94], [-0.72, 0.98, 28.81], [-3.34, 1.68, 38.95], [-1.53, 2.59, 39.18], [-3.69, 6.22, 37.14], [-3.33, 1.68, 37.04], [-3.34, 1.68, 35.02], [-3.69, 6.22, 35.02], [-2.44, 0.13, 33.06], [-3.55, 1.85, 33.04], [-3.41, 1.83, 31.03], [-3.82, 6.35, 31.01], [-2.47, 0.14, 29.15], [-3.5, 1.87, 29.0], [-2.61, 4.41, 38.95], [-10.17, 5.32, 39.18], [-1.53, 2.59, 37.14], [-2.61, 4.41, 37.04], [-2.61, 4.41, 35.02], [-1.53, 2.59, 35.02], [-1.73, 2.68, 33.03], [-2.75, 4.53, 33.05], [-2.71, 4.36, 31.06], [-1.55, 2.66, 31.04], [-1.82, 2.71, 29.21], [-2.8, 4.58, 29.06], [-6.22, 2.59, 38.95], [-4.41, 3.5, 39.18], [-5.14, 0.77, 37.14], [-6.21, 2.59, 37.04], [-6.22, 2.59, 35.02], [-5.14, 0.78, 35.02], [-5.39, 0.91, 33.08], [-6.41, 2.73, 32.96], [-6.38, 2.79, 30.79], [-5.29, 0.9, 30.92], [-5.14, 0.77, 29.01], [-6.23, 2.69, 28.81], [-5.49, 5.31, 38.95], [-3.69, 6.23, 39.18], [-4.41, 3.5, 37.14], [-5.49, 5.31, 37.04], [-5.49, 5.32, 35.02], [-4.41, 3.5, 35.02], [-4.72, 3.71, 33.13], [-5.65, 5.48, 32.96], [-5.7, 5.36, 30.86], [-4.57, 3.62, 31.09], [-4.48, 3.76, 29.23], [-5.52, 5.43, 28.81], [-9.1, 3.5, 38.95], [-7.29, 4.41, 39.18], [-8.02, 1.68, 37.14], [-9.09, 3.5, 37.04], [-9.1, 3.5, 35.02], [-8.02, 1.68, 35.02], [-8.2, 1.82, 33.06], [-9.22, 3.63, 32.97], [-9.22, 3.77, 30.78], [-8.13, 1.84, 30.85], [-8.19, 1.57, 28.82], [-9.37, 3.69, 28.81], [-8.37, 6.22, 38.95], [-5.14, 0.78, 39.18], [-7.29, 4.4, 37.14], [-8.37, 6.22, 37.04], [-8.37, 6.22, 35.02], [-7.29, 4.41, 35.02], [-7.49, 4.63, 33.1], [-7.1, 0.01, 32.91], [-8.55, 6.33, 30.72], [-7.46, 4.54, 30.91], [-7.4, 4.71, 28.83], [-8.48, 6.35, 28.69]], "relaxed_positions_A": [[-5.4, 3.18, 6.98], [-3.97, 1.76, 6.9], [-2.15, 4.6, 6.9], [-2.99, 4.95, 8.23], [-3.12, 1.4, 8.23], [-3.77, 6.35, 8.09], [-4.28, 3.93, 8.43], [-1.84, 2.42, 8.43], [-2.09, 4.91, 9.6], [-4.03, 1.44, 9.6], [-5.4, 3.18, 10.01], [-4.68, 0.0, 10.94], [-4.75, 4.68, 11.26], [-1.37, 1.67, 11.26], [-2.31, 1.75, 12.58], [-3.81, 4.6, 12.58], [-3.06, 3.18, 12.58], [-3.53, 0.67, 12.58], [-2.59, 5.68, 12.58], [-1.38, 1.67, 13.92], [-4.74, 4.68, 13.92], [-4.68, 0.0, 14.2], [-5.4, 3.18, 15.21], [-4.02, 1.5, 15.49], [-2.1, 4.85, 15.49], [-3.02, 4.93, 16.83], [-3.09, 1.42, 16.83], [-2.34, 0.0, 16.83], [-4.24, 3.85, 16.83], [-1.87, 2.5, 16.83], [-2.1, 4.85, 18.17], [-4.02, 1.5, 18.17], [-5.4, 3.18, 18.45], [-4.68, 0.0, 19.46], [-4.74, 4.68, 19.74], [-1.38, 1.67, 19.74], [-2.31, 1.75, 21.08], [-3.81, 4.6, 21.08], [-3.06, 3.18, 21.08], [-3.53, 0.67, 21.08], [-2.59, 5.68, 21.08], [-1.38, 1.65, 22.4], [-4.73, 4.7, 22.41], [-4.66, 0.04, 22.71], [-5.25, 3.2, 23.68], [-3.9, 1.54, 23.98], [-2.19, 4.84, 24.02], [-2.94, 4.97, 25.49], [-3.16, 1.39, 25.46], [-2.32, 0.01, 25.57], [-4.21, 3.9, 25.49], [-1.9, 2.47, 25.49], [-1.78, 4.94, 26.64], [-4.35, 1.42, 26.57], [-5.62, 3.02, 26.74], [-0.72, 3.18, 6.98], [-8.65, 1.76, 6.9], [-6.83, 4.6, 6.9], [-7.67, 4.95, 8.23], [-7.8, 1.4, 8.23], [-8.45, 6.35, 8.09], [-8.96, 3.93, 8.43], [-6.52, 2.42, 8.43], [-6.77, 4.91, 9.6], [-8.71, 1.44, 9.6], [-0.72, 3.18, 10.01], [-0.0, 0.0, 10.94], [-9.43, 4.68, 11.26], [-6.05, 1.67, 11.26], [-6.99, 1.75, 12.58], [-8.49, 4.6, 12.58], [-7.74, 3.18, 12.58], [-8.21, 0.67, 12.58], [-7.27, 5.68, 12.58], [-6.06, 1.67, 13.92], [-9.42, 4.68, 13.92], [0.0, 0.0, 14.2], [-0.72, 3.18, 15.21], [-8.7, 1.5, 15.49], [-6.78, 4.85, 15.49], [-7.7, 4.93, 16.83], [-7.77, 1.42, 16.83], [-8.45, 6.35, 16.83], [-8.92, 3.85, 16.83], [-6.55, 2.5, 16.83], [-6.78, 4.85, 18.17], [-8.7, 1.5, 18.17], [-0.72, 3.18, 18.45], [0.0, 0.0, 19.46], [-9.42, 4.68, 19.74], [-6.06, 1.67, 19.74], [-6.99, 1.75, 21.08], [-8.49, 4.6, 21.08], [-7.74, 3.18, 21.08], [-8.21, 0.67, 21.08], [-7.27, 5.68, 21.08], [-6.02, 1.7, 22.4], [-9.46, 4.65, 22.4], [-1.45, 6.31, 22.71], [-0.87, 3.16, 23.67], [-8.85, 1.4, 24.09], [-6.62, 4.97, 24.11], [-7.71, 4.95, 25.3], [-7.77, 1.41, 25.3], [-8.46, 6.36, 25.39], [-8.92, 3.9, 25.03], [-6.56, 2.47, 25.04], [-7.15, 4.52, 26.77], [-8.38, 1.81, 26.76], [-9.84, 3.34, 26.72], [-0.43, 0.7, 38.95], [-7.99, 1.61, 39.18], [-10.15, 5.23, 37.14], [-0.43, 0.69, 37.04], [-0.43, 0.7, 35.02], [-10.15, 5.23, 35.02], [-10.3, 5.52, 33.11], [-0.55, 0.85, 32.93], [-0.39, 0.77, 30.81], [-10.26, 5.36, 30.93], [-10.49, 5.51, 28.94], [-0.7, 0.95, 28.76], [-3.31, 1.6, 38.95], [-1.51, 2.51, 39.18], [-3.66, 6.14, 37.14], [-3.31, 1.6, 37.04], [-3.31, 1.6, 35.02], [-3.66, 6.14, 35.02], [-2.42, 0.1, 33.07], [-3.5, 1.82, 33.03], [-3.38, 1.86, 31.03], [-3.78, 6.31, 30.99], [-2.43, 0.08, 29.12], [-3.46, 1.78, 28.97], [-2.59, 4.33, 38.95], [-10.14, 5.24, 39.18], [-1.51, 2.51, 37.14], [-2.58, 4.33, 37.04], [-2.59, 4.33, 35.02], [-1.51, 2.51, 35.02], [-1.62, 2.63, 33.02], [-2.69, 4.46, 33.05], [-2.66, 4.29, 31.07], [-1.48, 2.6, 31.03], [-1.77, 2.66, 29.19], [-2.76, 4.5, 29.04], [-6.19, 2.51, 38.95], [-4.38, 3.42, 39.18], [-5.11, 0.69, 37.14], [-6.19, 2.51, 37.04], [-6.19, 2.51, 35.02], [-5.11, 0.7, 35.02], [-5.36, 0.9, 33.08], [-6.38, 2.71, 32.96], [-6.27, 2.59, 30.78], [-5.2, 0.85, 30.92], [-5.15, 0.72, 28.97], [-6.23, 2.63, 28.8], [-5.47, 5.23, 38.95], [-3.66, 6.14, 39.18], [-4.39, 3.42, 37.14], [-5.46, 5.23, 37.04], [-5.46, 5.23, 35.02], [-4.39, 3.42, 35.02], [-4.71, 3.72, 33.13], [-5.63, 5.48, 32.95], [-5.68, 5.34, 30.86], [-4.55, 3.61, 31.08], [-4.38, 3.56, 29.2], [-5.47, 5.32, 28.79], [-9.07, 3.42, 38.95], [-7.26, 4.33, 39.18], [-7.99, 1.6, 37.14], [-9.07, 3.42, 37.04], [-9.07, 3.42, 35.02], [-7.99, 1.6, 35.02], [-8.19, 1.86, 33.08], [-9.19, 3.62, 32.97], [-9.15, 3.72, 30.75], [-8.1, 1.78, 30.85], [-8.18, 1.53, 28.82], [-9.31, 3.65, 28.81], [-8.35, 6.14, 38.95], [-5.11, 0.7, 39.18], [-7.27, 4.32, 37.14], [-8.34, 6.14, 37.04], [-8.34, 6.14, 35.02], [-7.27, 4.33, 35.02], [-7.45, 4.61, 33.1], [-7.08, -0.0, 32.9], [-8.47, 6.32, 30.73], [-7.4, 4.48, 30.86], [-7.37, 4.77, 28.82], [-8.52, 6.32, 28.67]], "largest_force_eV_per_A": 0.079}, "run_times": ["structure search with the learned potential PET-MAD and D3 (194 atoms): 401 s on 16 vCPUs (AMD EPYC).", "r²SCAN+rVV10 potentials and edges of a bulk crystal in our DFT code (11 atoms): 5 s on 16 vCPUs (AMD EPYC).", "HSE06 band edges of a bulk crystal in our DFT code (11 atoms): 7 s on 16 vCPUs (AMD EPYC).", "r²SCAN+rVV10 relaxation of a slab in our DFT code, 3 runs (84 to 194 atoms): 173 to 736 s each on 16 vCPUs (AMD EPYC, Intel Xeon).", "r²SCAN+rVV10 single point of a slab in our DFT code (194 atoms): 507 s on 60 vCPUs (AMD EPYC).", "r²SCAN+rVV10 single point of a slab in our DFT code, 2 runs (84 to 110 atoms): 69 to 109 s each on 16 vCPUs (AMD EPYC, Intel Xeon)."]}